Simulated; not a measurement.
{"title": "Ordered monolayers of R–SH (R = 1H,1H,2H,2H-perfluorodecyl) on bare hexagonal La₂O₃(0001)", "method": "Plane-wave PAW DFT in VASP 6.6.1, at 0 K with no vibrations. rev-vdW-DF2 relaxed the structures, and r²SCAN+rVV10, optB88-vdW and BEEF-vdW are single points on those. The three vdW-DFs use VASP's recommended PAW datasets at 500 eV, and r²SCAN+rVV10 harder ones at 600 eV. The single points have real-space projectors, a dipole correction and on a metal a finer mesh of k-points than the relaxations. Smearing is Gaussian, of 0.15 eV on a metal and otherwise 0.03, and energies are extrapolated to none. At each density, rigid molecules with extended chains were packed from random starts, the learned potential PET-MAD-S with D3 relaxed and varied the best of those, and DFT relaxed the lowest few. The free molecule is the lowest of up to four conformers, with its chain extended. A second search on the potential began from the lowest arrangements of the heads and their protons that it had found with ethyl tails. Where a layer seemed to lie too high it had a further start, which was built from a like layer with another tail or on a like face, or came from a longer search on the potential.", "known_errors": "This kind of calculation missed our marks against measured monolayers, each of which was compared at its measured density, or else at the one with the lowest energy per molecule. For 33 layers the change of work function was off by 0.5 to 0.6 eV (69 to 87%, by the functional), mostly too negative, which is about as poor as guessing one value. Only 8 of those were measured from a clean face, and there rev-vdW-DF2 was off by 0.4 eV (56%). The tilts of 22 were off by 23° (109%), mostly too large. The thicknesses of 13 were off by 18%, and the densities of 18 by 19%, both mostly too small. The energies are unchecked. A second, harder search of 55 random layers found a packing over 0.1 eV lower for 3 of them, by up to 0.3 eV (16%). It moved their changes of work function, which depend strongly on the packing, by about 0.14 eV (12%) on average, and by up to 1.6 eV. Finer k-points moved 16 layers' energies by at most 0.02 eV (0.3% on average). The layer is a perfect crystal with at most three molecules in its cell, on a flat face. So small a cell can space the heads unevenly, which overstates a layer's crowding. A real layer has disordered chains, domains and pinholes, and may rebuild the face, as thiolates do on Cu, Ag and Au by binding adatoms. The search started from the stated form of the head, with acidic protons free to move, so another form may be lower. No barrier to forming the layer, or to its falling apart, was calculated. The energies leave out the entropy that a gas loses on binding, and any solvent, so they don't by themselves say which density forms. ", "face": {"name": "bare hexagonal La₂O₃(0001)", "made": "The slab was cut from the bulk crystal, with 2 layers of five planes, of which the lowest is held. Its back is bare and relaxed. It keeps the lattice constants of r²SCAN+rVV10, and was relaxed again in each layer's own cell."}, "molecule": {"formula": "C₁₀H₅F₁₇S", "smiles": "SCCC(F)(F)C(F)(F)C(F)(F)C(F)(F)C(F)(F)C(F)(F)C(F)(F)C(F)(F)F", "R": "1H,1H,2H,2H-perfluorodecyl"}, "equation": "R–SH → RS* + H*", "notation": "* marks what is on the face, and a negative energy is downhill from the clean face and the gas. The H* is on one of the face's anions. A tilt is from the face's normal, and the thickness runs from the clean face's highest atom to each molecule's highest, both other than H, and is averaged over the cell's molecules. The change of work function is that of the vacuum level over the face, against that under the slab. It leaves out band bending.", "layers": [{"molecules_per_nm²": 3.74, "area_per_molecule_Å²": 26.7, "molecules_in_the_cell": 2, "k_points": "2×3", "energy_of_the_equation_per_molecule_eV": {"rev-vdW-DF2": -1.9, "r²SCAN+rVV10": -2.34, "optB88-vdW": -2.47, "BEEF-vdW": -1.81}, "energy_per_area_in_rev-vdW-DF2_eV_per_nm²": -7.1, "change_of_work_function_eV": {"rev-vdW-DF2": 1.31, "r²SCAN+rVV10": 1.38, "optB88-vdW": 1.34, "BEEF-vdW": 1.44}, "tilt_of_each_tail_degrees": [29, 27], "thickness_Å": 14.2, "gauche_bonds_within_the_cell's_tails": 0, "each_molecule's_bonds_to_the_face_Å": ["S–La 3.04, S–La 3.09, S–La 3.12", "S–La 3.02, S–La 3.02, S–La 3.10"], "packings_relaxed_with_the_potential": 449, "DFT's_other_packings_above_it_eV_per_molecule": [0.15, 0.21, 0.26], "notes_on_the_results": {"doubts": ["One of the face's O has moved by 2.4 Å under the layer, and the values include that change of the face."]}}, {"molecules_per_nm²": 2.99, "area_per_molecule_Å²": 33.4, "molecules_in_the_cell": 2, "k_points": "2×3", "energy_of_the_equation_per_molecule_eV": {"rev-vdW-DF2": -1.68, "r²SCAN+rVV10": -2.02, "optB88-vdW": -2.16, "BEEF-vdW": -1.61}, "energy_per_area_in_rev-vdW-DF2_eV_per_nm²": -5.0, "change_of_work_function_eV": {"rev-vdW-DF2": 1.16, "r²SCAN+rVV10": 1.25, "optB88-vdW": 1.19, "BEEF-vdW": 1.28}, "tilt_of_each_tail_degrees": [38, 42], "thickness_Å": 12.8, "gauche_bonds_within_the_cell's_tails": 0, "each_molecule's_bonds_to_the_face_Å": ["S–La 3.00, S–La 3.06", "S–La 2.98, S–La 3.02, S–La 3.28"], "packings_relaxed_with_the_potential": 383, "DFT's_other_packings_above_it_eV_per_molecule": [0.0, 0.03, 0.13], "notes_on_the_results": {"doubts": ["One of the face's O has moved by 1.2 Å under the layer, and the values include that change of the face."]}}, {"molecules_per_nm²": 2.49, "area_per_molecule_Å²": 40.1, "molecules_in_the_cell": 1, "k_points": "3×3", "energy_of_the_equation_per_molecule_eV": {"rev-vdW-DF2": -1.75, "r²SCAN+rVV10": -2.08, "optB88-vdW": -2.21, "BEEF-vdW": -1.72}, "energy_per_area_in_rev-vdW-DF2_eV_per_nm²": -4.4, "change_of_work_function_eV": {"rev-vdW-DF2": -0.02, "r²SCAN+rVV10": 0.02, "optB88-vdW": 0.0, "BEEF-vdW": 0.09}, "tilt_of_each_tail_degrees": [52], "thickness_Å": 11.7, "gauche_bonds_within_the_cell's_tails": 0, "each_molecule's_bonds_to_the_face_Å": ["S–La 3.05, S–La 3.12, S–La 3.12"], "packings_relaxed_with_the_potential": 178, "DFT's_other_packings_above_it_eV_per_molecule": [0.0, 0.01], "notes_on_the_results": {"doubts": ["One of the face's O has moved by 1.1 Å under the layer, and the values include that change of the face."]}}], "between_the_densities": {"molecules_per_nm²_with_the_lowest_energy_per_molecule": {"rev-vdW-DF2": 3.74, "r²SCAN+rVV10": 3.74, "optB88-vdW": 3.74, "BEEF-vdW": 3.74}, "one_density_is_within_0.05_eV_of_the_lowest_in_every_method": true, "energy_of_each_added_molecule_eV": {"from 2.49 to 2.99 per nm²": {"rev-vdW-DF2": -1.3, "r²SCAN+rVV10": -1.8, "optB88-vdW": -1.9, "BEEF-vdW": -1.1}, "from 2.99 to 3.74 per nm²": {"rev-vdW-DF2": -2.8, "r²SCAN+rVV10": -3.6, "optB88-vdW": -3.7, "BEEF-vdW": -2.6}}, "note": "An added molecule's energy is a small difference between two layers, which magnifies their errors several times."}, "structure_of_one_layer": {"molecules_per_nm²": 2.99, "cell_Å": [[-9.822, 3.402, 0.0], [0.0, -6.805, 0.0], [0.0, 0.0, 42.0]], "atoms_Å": ["O -3.93 -2.27 1.00 held", "La -5.89 -1.14 1.60 held", "O -3.93 0.00 3.11 held", "La -3.93 -2.27 4.59 held", "O -5.90 -1.14 5.24 held", "O -3.97 -2.30 7.00", "La -5.92 -1.14 7.70", "O 0.17 -0.40 9.41", "La -3.85 -2.40 10.73", "O -5.94 -1.23 11.85", "O -5.89 1.13 1.00 held", "La -7.86 2.27 1.60 held", "O -5.90 -3.40 3.11 held", "La -5.90 1.13 4.59 held", "O -7.86 2.27 5.24 held", "O -5.84 1.15 7.06", "La -7.84 2.26 7.70", "O -1.92 -2.96 9.16", "La -5.82 1.03 10.67", "O -7.76 2.04 11.80", "O -0.00 -2.27 1.00 held", "La -1.97 -1.14 1.60 held", "O -0.00 0.00 3.11 held", "La -0.00 -2.27 4.59 held", "O -1.97 -1.14 5.24 held", "O 0.02 -2.30 7.01", "La -1.98 -1.18 7.68", "O -6.29 -3.38 9.39", "La -0.10 -2.30 10.74", "O -2.00 -1.27 11.54", "O -1.97 -5.67 1.00 held", "La -3.93 -4.54 1.60 held", "O -1.97 -3.40 3.11 held", "La -1.97 -5.67 4.59 held", "O -3.93 -4.54 5.24 held", "O -1.95 -5.64 7.20", "La -3.91 -4.50 7.73", "O -7.52 0.10 9.31", "La -1.93 -5.86 10.93", "O -3.85 -4.70 10.15", "O -7.86 -2.27 1.00 held", "La -0.00 -4.54 1.60 held", "O -7.86 0.00 3.11 held", "La -7.86 -2.27 4.59 held", "O -0.00 -4.54 5.24 held", "O -7.93 -2.26 7.08", "La -0.01 -4.48 7.79", "O -4.20 -0.50 9.38", "La -7.94 -2.41 10.77", "O -0.04 -4.59 10.38", "S -9.79 -2.73 13.19", "C -9.13 -1.08 13.63", "C -8.49 -1.15 15.03", "C -7.73 0.10 15.40", "F -8.38 1.24 14.96", "F -6.48 0.11 14.78", "C -7.50 0.23 16.94", "F -6.57 -0.71 17.29", "F -8.67 -0.07 17.58", "C -7.04 1.64 17.46", "F -5.97 2.07 16.71", "F -8.08 2.51 17.26", "C -6.62 1.66 18.97", "F -5.51 0.89 19.10", "F -7.63 1.12 19.72", "C -6.31 3.08 19.56", "F -5.17 3.55 18.95", "F -7.34 3.93 19.28", "C -6.09 3.09 21.12", "F -7.32 3.01 21.72", "F -5.36 2.00 21.49", "C -5.35 4.37 21.63", "F -5.85 5.47 20.99", "F -4.03 4.25 21.35", "C -5.48 4.62 23.17", "F -5.11 3.52 23.86", "F -4.66 5.65 23.50", "F -6.74 4.96 23.51", "H -9.95 -0.34 13.65", "H -8.37 -0.71 12.91", "H -7.79 -2.00 15.09", "H -9.29 -1.34 15.77", "S -3.73 2.29 12.87", "C -3.28 2.57 14.61", "C -3.25 4.08 14.95", "C -2.46 4.31 16.22", "F -1.13 4.00 15.98", "F -2.90 3.45 17.21", "C -2.50 5.75 16.81", "F -3.81 6.18 16.81", "F -1.79 6.58 15.98", "C -1.95 5.86 18.27", "F -2.86 5.29 19.11", "F -0.78 5.17 18.34", "C -1.70 7.32 18.79", "F -2.85 8.02 18.61", "F -0.70 7.90 18.06", "C -1.29 7.39 20.31", "F -2.36 6.99 21.07", "F -0.25 6.54 20.52", "C -0.85 8.82 20.79", "F 0.41 9.06 20.33", "F -1.69 9.76 20.27", "C -0.85 8.98 22.35", "F -0.19 7.92 22.90", "F -2.14 8.98 22.80", "C -0.19 10.29 22.89", "F -0.82 11.37 22.39", "F -0.31 10.30 24.24", "F 1.12 10.36 22.58", "H -2.28 2.13 14.76", "H -3.98 2.04 15.27", "H -4.28 4.46 15.08", "H -2.77 4.66 14.14", "H -7.95 2.26 12.74", "H -5.88 -1.15 12.82"]}, "run_times": ["rev-vdW-DF2 relaxation of a molecule in VASP, with the learned potential PET-MAD-S choosing the steps, 2 runs (33 atoms): 560 to 885 s each on 32 vCPUs (AMD EPYC).", "single points of a molecule in VASP, in rev-vdW-DF2, optB88-vdW, BEEF-vdW (33 atoms): 979 s on 32 vCPUs (AMD EPYC).", "single points of a molecule in VASP, in r²SCAN+rVV10 (33 atoms): 434 s on 32 vCPUs (AMD EPYC).", "search over packings with the learned potential PET-MAD-S and D3, 15 runs (58 to 116 atoms): 319 to 1,393 s each on 32 vCPUs (AMD EPYC, Intel Xeon).", "rev-vdW-DF2 relaxation in VASP, with the learned potential PET-MAD-S choosing the steps, 11 runs (63 to 116 atoms): 1,217 to 5,689 s each on 32 vCPUs (AMD EPYC, Intel Xeon).", "rev-vdW-DF2 relaxation in VASP, with the learned potential PET-MAD-S choosing the steps, 6 runs (30 to 50 atoms): 611 to 4,909 s each on 16 vCPUs (AMD EPYC).", "single points in VASP, in rev-vdW-DF2, optB88-vdW, BEEF-vdW, 3 runs (63 to 116 atoms): 1,140 to 1,631 s each on 32 vCPUs (AMD EPYC).", "single points in VASP, in r²SCAN+rVV10, 6 runs (30 to 116 atoms): 899 to 5,194 s each on 32 vCPUs (AMD EPYC, Intel Xeon).", "single points in VASP, in rev-vdW-DF2, with spin, 3 runs (63 to 116 atoms): 807 to 1,508 s each on 32 vCPUs (AMD EPYC, Intel Xeon).", "single points in VASP, in rev-vdW-DF2, optB88-vdW, BEEF-vdW, 3 runs (30 to 50 atoms): 1,137 to 2,136 s each on 16 vCPUs (AMD EPYC, Intel Xeon).", "search over packings with the learned potential PET-MAD-S and D3, 7 runs (39 to 63 atoms): 117 to 361 s each on 16 vCPUs (AMD EPYC, Intel Xeon)."]}